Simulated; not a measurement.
{"formula": "TlHfPS5", "space_group": "P-1", "property": "Bader charges", "method": {"name": "r²SCAN+rVV10, with Bader's analysis of the density", "program": "our DFT code", "known_error": "In our tests on over 100 crystals, our DFT code's and VASP's mean charges of an element differed by 0.01 e in the median, and by about 0.3 e at most, in perchlorates, where our DFT code's match a calculation with all the electrons."}, "notes": ["Sites are numbered by element in the order of the structure's list, and are given only where an element's atoms differ by 0.05 e or more.", "A Bader charge is not an oxidation state: in a salt it's usually smaller, and in an alloy it also counts how the atoms share the space.", "Our own script averages the atoms' charges, and gives any maximum of the density on a bond between two like atoms of a non-metal or metalloid to those atoms.", "The values leave out spin–orbit coupling.", "The remaining notes are on the crystal's structure and ground state.", "The gap in r²SCAN+rVV10 is typically 20 to 30% too narrow, by our tests."], "structure": {"cell": {"a": 6.23, "b": 7.336, "c": 9.195, "alpha": 106.44, "beta": 97.68, "gamma": 91.37}, "sites": [["Tl", "2i", 0.2262, 0.1876, 0.4486], ["Hf", "2i", 0.005, 0.7727, 0.0025], ["P", "2i", 0.2258, 0.5997, 0.2764], ["S", "2i", 0.1038, 0.4387, 0.8194], ["S", "2i", 0.176, 0.9556, 0.8631], ["S", "2i", 0.2668, 0.6739, 0.5027], ["S", "2i", 0.3556, 0.799, 0.1883], ["S", "2i", 0.3501, 0.3436, 0.1773]], "relaxed_in": "r²SCAN+rVV10", "starting_structure": "a guess, made by putting other elements into another crystal's structure, and relaxing or resizing it with learned potentials"}, "values": {"mean_charges_e": {"Tl": 0.69, "Hf": 2.21, "P": 1.64, "S": -0.91}, "charges_of_unlike_sites_e": {"S1": -0.91, "S2": -1.05, "S3": -0.92, "S4": -0.84, "S5": -0.82}, "mean_basin_volumes_Å3": {"Tl": 32.2, "Hf": 12.4, "P": 9.9, "S": 29.0}}, "ground_state": {"method": "r²SCAN+rVV10", "program": "our DFT code", "energy_above_hull_meV_per_atom": 0, "magnetic_order": "none"}, "run_times": {"this_property": ["Our DFT code, r²SCAN+rVV10 single point with Bader charges (16 atoms, 105 k-points): 12 s on 16 vCPUs (AMD EPYC)."]}}